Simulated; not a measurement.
{"formula": "SrZrSi3O9", "space_group": "P-6c2", "property": "Bader charges", "method": {"name": "r²SCAN, with Bader's analysis of the density", "program": "our DFT code", "known_error": "In our tests on over 100 crystals, our DFT code's and VASP's mean charges of an element differed by 0.01 e in the median, and by about 0.3 e at most, in perchlorates, where our DFT code's match a calculation with all the electrons."}, "notes": ["Sites are numbered by element in the order of the structure's list, and are given only where an element's atoms differ by 0.05 e or more.", "A Bader charge is not an oxidation state: in a salt it's usually smaller, and in an alloy it also counts how the atoms share the space.", "Our own script averages the atoms' charges, and gives any maximum of the density on a bond between two like atoms of a non-metal or metalloid to those atoms.", "The remaining notes are on the crystal's structure and ground state.", "The gap in r²SCAN is typically 20 to 30% too narrow, by our tests."], "structure": {"cell": {"a": 6.632, "c": 10.071}, "sites": [["Sr", "2a", 0, 0, 0], ["Zr", "2c", "1/3", "2/3", 0], ["Si", "6k", 0.4323, 0.0531, 0.25], ["O", "6k", 0.4202, 0.2929, 0.25], ["O", "12l", 0.0866, 0.3917, 0.1162]], "relaxed_in": "r²SCAN", "starting_structure": "a guess, made by putting other elements into a known structure and scaling its cell"}, "values": {"mean_charges_e": {"Sr": 1.73, "Zr": 2.77, "Si": 3.33, "O": -1.61}, "charges_of_unlike_sites_e": {"O1": -1.7, "O2": -1.57}, "mean_basin_volumes_Å3": {"Sr": 19.2, "Zr": 10.0, "Si": 2.8, "O": 16.7}}, "ground_state": {"method": "r²SCAN", "program": "our DFT code", "energy_above_hull_meV_per_atom": 10, "magnetic_order": "none"}, "run_times": {"this_property": ["Our DFT code, r²SCAN single point with Bader charges (28 atoms, 144 k-points): 42 s on 4 vCPUs (AMD EPYC)."]}}